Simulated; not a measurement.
{"formula": "Hf3Ti2Rh3", "space_group": "P6_3/mcm", "property": "Bader charges", "method": {"name": "r²SCAN, with Bader's analysis of the density", "program": "our DFT code", "known_error": "In our tests on over 100 crystals, our DFT code's and VASP's mean charges of an element differed by 0.01 e in the median, and by about 0.3 e at most, in perchlorates, where our DFT code's match a calculation with all the electrons."}, "notes": ["A Bader charge is not an oxidation state: in a salt it's usually smaller, and in an alloy it also counts how the atoms share the space.", "Our own script averages the atoms' charges, and gives any maximum of the density on a bond between two like atoms of a non-metal or metalloid to those atoms.", "Electrons between the atoms, as in an electride, count as an atom's unless the density has a maximum there.", "The values leave out spin–orbit coupling."], "caution": "The crystal's structure or ground state is in some doubt; see the notes after the results.", "structure": {"cell": {"a": 7.845, "c": 5.21}, "sites": [["Hf", "6g", 0.2446, 0, 0.25], ["Ti", "4d", "1/3", "2/3", 0], ["Rh", "6g", 0.5971, 0, 0.25]], "relaxed_in": "r²SCAN", "starting_structure": "a guess, made by putting other elements into another crystal's structure, and relaxing or resizing it with learned potentials"}, "values": {"mean_charges_e": {"Hf": 1.31, "Ti": 1.2, "Rh": -2.11}, "mean_basin_volumes_Å3": {"Hf": 15.8, "Ti": 10.5, "Rh": 23.4}}, "ground_state": {"method": "r²SCAN", "program": "our DFT code", "energy_above_hull_meV_per_atom": 2, "magnetic_order": "antiferromagnetic", "kind_of_order_is_decided_in_this_method": false}, "notes_on_the_results": {"notes": ["The remaining notes are on the crystal's structure and ground state.", "The magnetic order is undecided, since the lowest states are too close to rank with confidence. DFT often gives a metal weak moments that the real one lacks, so this one's may not be real.", "In its magnetic order, a distortion shifts atoms by up to 0.01 Å, which is averaged out in the structure that is given."]}, "run_times": {"this_property": ["Our DFT code, r²SCAN single point with Bader charges (32 atoms, 240 k-points, spin-polarised): 7.2 min on 16 vCPUs (Intel Xeon)."]}}